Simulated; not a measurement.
{"formula": "Ba3Bi2O", "space_group": "Pbam", "property": "band gap", "method": {"name": "HSE06, without phonons or spin–orbit coupling, but for the values that name the coupling", "program": "dft", "known_error": "In our tests on 56 compounds of Tl, Pb or Bi, HSE06 without spin–orbit coupling missed the measured gap by 0.5 eV on average, and was usually too wide."}, "notes": ["HSE06's band edges were sought on its k-mesh, at points where the ground state's bands lie at or near their edges, and where its own levels pointed to a narrower gap. So a place that symmetry doesn't fix is usually taken from those bands, and is only rough.", "The change that spin–orbit coupling makes to the gap is from HSE06 made self-consistent with it.", "In our tests on 16 gaps under 4 eV, HSE06 with the coupling was 0.2 eV narrower than measured on average, and it can be 1 eV narrower in an ionic crystal.", "Coordinates of k are in the reciprocal axes of the conventional cell.", "The remaining notes are on the crystal's structure and ground state.", "The ground state's band edges weren't searched for again with spin–orbit coupling, so its gap with that may be too wide. The ground state's two gaps alone don't show whether spin–orbit coupling has inverted the bands."], "caution": "Some of these results are doubtful; see the notes after them.", "structure": {"cell": {"a": 12.649, "b": 12.973, "c": 5.121}, "sites": [["Ba", "4g", 0.0325, 0.1702, 0], ["Ba", "4g", 0.1795, 0.5179, 0], ["Ba", "4h", 0.2445, 0.7357, 0.5], ["Bi", "4h", 0.0136, 0.3837, 0.5], ["Bi", "4h", 0.1162, 0.974, 0.5], ["O", "4g", 0.2291, 0.1892, 0]], "relaxed_in": "r²SCAN+rVV10", "starting_structure": "a guess, made by putting other elements into another crystal's structure, and relaxing or resizing it with learned potentials"}, "values": {"band_gap_eV": 0.62, "gap_type": "indirect", "valence_top_at": "Γ", "conduction_bottom_at": "near k = (0.28, 0.44, 0)", "least_direct_gap_eV": 0.71, "least_direct_gap_at": "near k = (0.17, 0.44, 0)", "band_gap_with_spin_orbit_eV": 0.38, "least_direct_gap_with_spin_orbit_eV": 0.53}, "ground_state": {"method": "r²SCAN+rVV10", "program": "dft", "energy_above_hull_meV_per_atom": 28, "band_gap_eV": 0.39, "band_gap_with_spin_orbit_eV": 0.2, "magnetic_order": "none"}, "notes_on_the_results": {"notes": ["At their nearest, the two edges' k-points lie 0.25 Å⁻¹ apart.", "In so narrow a gap the coupling may have inverted the bands, which this calculation doesn't check."]}, "run_times": {"this_property": ["HSE06 single point with band energies, 2 runs (24 atoms, bands at 8 k-points): 31 s (8 k-points) and 32 s (12 k-points) on 32 vCPUs (AMD EPYC).", "HSE06+SOC single point with band energies, 3 runs (24 atoms, 12 k-points): from 3.8 min (bands at 2 k-points) to 9.7 min (bands at 10 k-points) on 32 vCPUs (AMD EPYC), summing to 21 min.", "Together these used 12 vCPU-hours."]}}